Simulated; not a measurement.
{"formula": "MgTc2O8", "space_group": "P-3m1", "property": "effective masses", "method": {"name": "r²SCAN+rVV10 without spin–orbit coupling or phonons, as the bare bands' conductivity masses, averaged over each edge's carriers at 300 K", "program": "The DFT code and BoltzTraP2 26.3.1"}, "notes": ["A carrier's mass is the harmonic mean over directions.", "The distance to the next band is the least at one k-point, among the states within 0.1 eV of the edge.", "The remaining notes are on the crystal's structure and ground state.", "The gap in r²SCAN+rVV10 is typically 20 to 30% too narrow, by our tests."], "caution": "Some of these results are doubtful; see the notes after them.", "values": {"electron_mass_mₑ": 4.2, "electron_masses_by_direction_mₑ": {"in the ab plane": 4.5, "along c": 3.8}, "electron_density_of_states_mass_mₑ": 11, "effective_density_of_conduction_states_at_300_K_per_cm3": 8.7e+20, "conduction_bottom_at": "A", "distance_to_the_next_conduction_band_eV": 0.0, "hole_mass_mₑ": 5.5, "hole_masses_by_direction_mₑ": {"in the ab plane": 5.5, "along c": 5.7}, "hole_density_of_states_mass_mₑ": 18, "effective_density_of_valence_states_at_300_K_per_cm3": 1.9e+21, "valence_top_at": "Γ", "distance_to_the_next_valence_band_eV": 0.0}, "structure": {"cell": {"a": 5.708, "c": 5.945}, "sites": [["Mg", "1a", 0, 0, 0], ["Tc", "2d", "1/3", "2/3", 0.2922], ["O", "2d", "1/3", "2/3", 0.5766], ["O", "6i", 0.1695, 0.8305, 0.1974]], "relaxed_in": "r²SCAN+rVV10", "starting_structure": "a guess, made by putting other elements into another crystal's structure, and relaxing or resizing it with learned potentials"}, "ground_state": {"method": "r²SCAN+rVV10", "program": "dft", "energy_above_hull_meV_per_atom": 0, "magnetic_order": "none"}, "notes_on_the_results": {"notes": ["Two bands meet at the conduction bottom, to within 5 meV."], "on_the_method": {"known_error": "We have no test on bands as narrow as its electrons' and holes', whose masses depend strongly on the functional, and whose real carriers often hop as small polarons."}}, "run_times": {"this_property": ["r²SCAN+rVV10 single point with band energies, 2 runs (11 atoms, 4×4×4 k-mesh): 5 s (bands at 2 k-points) and 7 s (bands at 55 k-points) on 4 vCPUs (AMD EPYC).", "r²SCAN+rVV10 single point with band energies, 4 runs (11 atoms, 4×4×4 k-mesh): from 4 s (bands at 158 k-points) to 9 s (bands at 320 k-points) on 16 vCPUs, summing to 29 s.", "BoltzTraP2, band interpolation and Boltzmann transport (11 atoms, 10 bands, 466 irreducible k-points): 9 s on 4 vCPUs (Intel Xeon).", "Together these used 9.1 vCPU-minutes."]}}